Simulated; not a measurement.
{"title": "Diffusion of Sb through RhSi, as an interstitial", "series": ["Guests in RhSi, between the sites", "Sb in silicides, between the sites"], "method": "Plane-wave PAW DFT in our DFT code, in a neutral periodic cell of the ideal crystal, of fixed size, at 0 K, with no zero-point energy or spin–orbit coupling. The learned potential PET-OMat-S 1.0 proposed starting structures, and gives none of the values. r²SCAN relaxed them with quicker settings: a 2×2×2 k-mesh, a smearing of 0.2 eV, coarser grids, larger cores for a host's late metals, and plane waves that fade out around 390 eV. r²SCAN's energies are single points at those structures, on a 6×6×5 mesh (interpolated from a coarser one) with that cutoff at 450 eV and a search for lower electronic and magnetic states, and are extrapolated from a smearing of 0.1 eV to none. PBEsol, RPBE and optB86b-vdW gave single points on the coarse mesh, with spin only where r²SCAN has moments and with those structures stretched to each one's own lattice, and take r²SCAN's correction for the mesh.", "search": "Since a low form had been set aside, a wider search let a displaced atom go about 5.6 Å from the guest, in place of 4.7. That one is kept. In it the potential found 29 forms and tried 103 paths between them. Over all the searches, r²SCAN made 72 relaxations, screened the saddles that could matter by single points, and made 52 climbing-image elastic bands, from bent starts. No saddle's vibrations were calculated. The search lets the guest push out a host atom that stays near, but adds no other defect to the ideal crystal. This is diffusion through the perfect lattice, while in a real film grain boundaries are often much faster.", "definitions": "The migration barrier is the highest saddle of the lowest path found on which the guest can travel without end, over the defect's lowest form. The highest saddle over the guest's own element is the solution energy plus the barrier. The guest comes from rhombohedral Sb. A relaxation volume is by how much the defect would swell the crystal at a fixed shape (which the bulk modulus also assumes), and directions are on the conventional cell's three axes.", "known_errors": "Interstitials' barriers in compounds haven't been checked against measurements. In tests, a final mesh 1.6 times as dense moved 9 barriers by 0.01 eV on average (0.4% of their size, and 0.03 eV at most), and 21 vacancies' formation energies by 0.03 eV on average (1.4% of their size, and 0.13 eV at most). Cells of twice the size moved 14 barriers by 0.09 eV on average (3.0% of their size, and 0.39 eV at most), and 12 vacancies' formation energies by 0.07 eV on average (2.3% of their size, and 0.29 eV at most). VASP in our DFT code's place moved 7 barriers by 0.01 eV on average (0.3% of their size, and 0.02 eV at most), and 4 vacancies' formation energies by 0.01 eV on average (0.3% of their size, and 0.02 eV at most). The search can miss a lower path or form. Of 53 routes that a test searched again, twice as hard and with other potentials, 4 ended with a saddle or a resting form over 0.1 eV lower, and 2 with one that much higher, by up to 23% of the barrier. ", "host": {"name": "RhSi", "structure": "MnP type", "space_group": "Pnma (62)", "r²SCAN lattice constants, Å": [5.545, 3.092, 6.376], "r²SCAN bulk modulus, GPa": 218, "supercell": "96 sites, at least 11.26 Å from their images", "formation energy, eV per atom": {"r²SCAN": -0.85, "PBEsol": -0.88, "RPBE": -0.79, "optB86b-vdW": -0.78}, "r²SCAN mean Bader charges, e": {"Rh": -0.81, "Si": 0.81}, "r²SCAN chemical potentials, in eV from the pure elements'": {"Rh-rich": {"Rh": 0.0, "Si": -1.69}, "Si-rich": {"Rh": -1.69, "Si": 0.0}}}, "values": {"migration barrier, eV": {"r²SCAN": 2.69, "PBEsol": 2.62, "RPBE": 2.39, "optB86b-vdW": 2.58}, "solution energy, eV": {"r²SCAN": 3.52, "PBEsol": 3.76, "RPBE": 3.46, "optB86b-vdW": 3.52}, "highest saddle over the guest's own element, eV": {"r²SCAN": 6.21, "PBEsol": 6.39, "RPBE": 5.86, "optB86b-vdW": 6.1}, "directions": "That barrier is for travel along [0 1 0] or any equivalent.", "migration barrier within the (1 0 0) plane or any equivalent, eV": {"r²SCAN": 2.84, "PBEsol": 2.71, "RPBE": 2.52, "optB86b-vdW": 2.7}, "migration barrier in all three dimensions, eV": {"r²SCAN": 3.02, "PBEsol": 2.89, "RPBE": 2.7, "optB86b-vdW": 2.85}, "agreement": "r²SCAN, PBEsol, RPBE and optB86b-vdW put the migration barrier from 2.39 to 2.69 eV, a spread of 11% of r²SCAN's value."}, "rates": {"about": "Each is log₁₀ of a rate in s⁻¹, as ν exp(−E/kT) with that functional's energy. ν is 4.6 THz, the frequency in a sine-shaped well of the limiting hop's r²SCAN height, length and mass. That leaves out the entropy and the number of equivalent hops, which can add two or more decades, and an error of 0.1 eV is 0.75 decades at 400 °C.", "one interstitial's passages over the highest saddle": {"100 °C": {"r²SCAN": -23.7, "PBEsol": -22.8, "RPBE": -19.7, "optB86b-vdW": -22.2}, "400 °C": {"r²SCAN": -7.5, "PBEsol": -7.0, "RPBE": -5.3, "optB86b-vdW": -6.7}, "800 °C": {"r²SCAN": 0.0, "PBEsol": 0.3, "RPBE": 1.4, "optB86b-vdW": 0.5}}}, "the lowest form, in r²SCAN": {"form": "The guest is on a site of Si, 0.14 Å from its centre. An atom of Si (5.4 Å from the guest) lies off the sites, 2.25 Å from an atom of Si.", "guest's nearest atoms' distances, Å": {"Rh": [2.57, 2.57, 2.57, 2.59, 2.59, 2.64], "Si": [2.78, 2.78, 3.19, 3.19, 3.34]}, "guest's Bader charge, e": 0.59, "guest's Bader volume, Å³": 16.3, "guest's moment, μB": 0.0, "relaxation volume, Å³": 25.3, "atoms around the guest (x y z from it, Å)": "Rh 1.07 1.80 -1.48; Rh 1.07 -1.80 -1.48; Rh -1.80 0.00 1.84; Rh -1.76 1.72 -0.81; Rh -1.76 -1.72 -0.81; Rh 1.06 0.00 2.42; Si 2.11 1.59 0.86; Si 2.11 -1.59 0.86; Si 0.00 -3.19 0.15; Si 0.00 3.19 0.15; Si 2.53 0.00 -2.18"}, "the highest saddle, in r²SCAN": {"on a hop in which": "the guest moves 1.58 Å and an atom of Si moves 1.26 Å", "guest's nearest atoms' distances, Å": {"Rh": [2.47, 2.49, 2.57, 2.62, 2.73, 2.84], "Si": [2.54, 2.65, 2.69, 3.01]}, "guest's Bader charge, e": 0.48, "guest's Bader volume, Å³": 16.2, "guest's moment, μB": 0.0, "relaxation volume, Å³": 30.7, "atoms around the guest (x y z from it, Å)": "Rh -0.98 0.31 -2.24; Rh 1.97 0.28 -1.49; Si -2.45 0.23 0.64; Rh -0.95 -1.40 1.94; Rh 1.88 -1.29 1.29; Si 0.15 2.65 -0.07; Si 0.25 -2.66 0.33; Rh -0.95 1.78 1.83; Rh 1.86 1.74 1.25; Si 0.86 0.24 2.88"}, "path": {"about": "Energies here are r²SCAN's with the quicker settings, over form A, which is the lowest with the final ones. These hops can be repeated without end, and each round advances the guest by 3.09 Å along [0 1 0] on average.", "forms": {"A": {"energy, eV": 0.0, "form": "The guest is on a site of Si, 0.14 Å from its centre. An atom of Si (5.4 Å from the guest) lies off the sites, 2.25 Å from an atom of Si."}, "B": {"energy, eV": 0.1, "form": "The guest is on a site of Si, 0.13 Å from its centre. An atom of Si (3.2 Å from the guest) lies off the sites, 2.28 Å from an atom of Si."}, "C": {"energy, eV": 0.32, "form": "The guest is on a site of Si, 0.1 Å from its centre. An atom of Si (4.6 Å from the guest) lies off the sites, 2.24 Å from an atom of Si."}, "D": {"energy, eV": 0.05, "form": "The guest is on a site of Si, 0.1 Å from its centre. Empty or shared site: Si (2.6 Å from the guest). An atom of Si (3.1 Å from the guest) lies off the sites, 2.23 Å from an atom of Rh. An atom of Si (3.6 Å from the guest) lies off the sites, 2.28 Å from an atom of Si."}, "E": {"energy, eV": 1.15, "form": "The guest is on a site of Si, 0.4 Å from its centre. An atom of Si (2.5 Å from the guest) lies off the sites, 2.24 Å from an atom of Rh."}, "F": {"energy, eV": 2.58, "form": "The guest lies off the sites, 1.61 Å from the nearest. Empty or shared sites: Si (1.6 Å from the guest), Si (1.6 Å from the guest). An atom of Si (2.8 Å from the guest) lies off the sites, 2.29 Å from an atom of Si. An atom of Si (2.8 Å from the guest) lies off the sites, 2.29 Å from an atom of Si."}}, "hops": [{"from": "B", "to": "C", "in which": "an atom of Si moves 1.81 Å and an atom of Si moves 1.81 Å", "top, eV": 0.86}, {"from": "C", "to": "D", "in which": "an atom of Si moves 3.19 Å and an atom of Si moves 2.15 Å", "top, eV": 1.96}, {"from": "D", "to": "E", "in which": "an atom of Si moves 2.88 Å and an atom of Si moves 1.68 Å", "top, eV": 1.78}, {"from": "E", "to": "F", "in which": "the guest moves 1.58 Å and an atom of Si moves 1.26 Å", "top, eV": 2.68}, {"from": "F", "to": "E", "in which": "the guest moves 1.58 Å and an atom of Si moves 1.26 Å", "top, eV": 2.68}, {"from": "E", "to": "D", "in which": "an atom of Si moves 2.88 Å and an atom of Si moves 1.68 Å", "top, eV": 1.78}, {"from": "D", "to": "C", "in which": "an atom of Si moves 3.19 Å and an atom of Si moves 2.15 Å", "top, eV": 1.96}, {"from": "C", "to": "B", "in which": "an atom of Si moves 1.81 Å and an atom of Si moves 1.81 Å", "top, eV": 0.86}]}, "run_times": ["r²SCAN relaxation of the perfect supercell, in our DFT code (96 atoms): 36 s on 16 vCPUs (AMD EPYC).", "r²SCAN single points at the full cutoff, on the fine mesh with a search for lower electronic states, and on the coarse mesh, in our DFT code, 9 runs (96 to 97 atoms): 25 to 65 s each on one H100.", "single points in PBEsol, RPBE, optB86b-vdW, in our DFT code, 2 runs (96 to 97 atoms): 8 to 36 s each on one H100.", "relaxations of a reference crystal or molecule in each functional, in our DFT code, 8 runs (1 to 8 atoms): 6 to 69 s each on 8 vCPUs (AMD EPYC).", "a search for forms and paths with the learned potential PET-OMat-S 1.0, which only proposes structures, 2 runs (97 atoms): 1,110 to 1,913 s each on 8 vCPUs (AMD EPYC, Intel Xeon).", "a stretch of the search for the lowest path, which is many r²SCAN relaxations and elastic bands, in our DFT code, 2 runs (97 atoms): 489 to 539 s each on one H100."]}